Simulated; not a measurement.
{"material": "Cmcm SrSn(111) on P-4m2 CdZnTe₂(100) [zincblende (110)]", "family": "metals on semiconductors and insulators", "design": {"substrate": "CdZnTe2", "film": "SrSn", "fit": 1}, "method": "One abrupt interface between two stoichiometric slabs in vacuum, at 0 K, with the film strained to the substrate. Indices are on the axes of each space group's standard setting. Each crystal was relaxed beforehand in r²SCAN+rVV10 in VASP. The learned potential PET-MAD ranked its faces and endings, and with D3 chose the arrangement, and but for magnetic metals and some other magnets set the film's thinning and inner displacements and each slab's far face, which DFT holds as they are. r²SCAN+rVV10 in our DFT code (PAW, 480 eV, dipole correction) relaxed up to 6 Å on each side of the interface, and the same atoms of each slab alone, for up to three pairs of endings. The values are those of the pair with the highest work of separation less the cost of its two cuts, which is the potential's less what the bare slabs gain in DFT. Band edges are those of the unstrained bulk crystals in HSE06, plus any spin–orbit shift from r²SCAN in VASP, lined up by the atoms' potentials in each slab's middle, and followed to the interface along any field there.", "check_against_measurements": {"summary": "The barriers were compared with published measurements on 249 pairs, whatever face was measured and with a pair's two barriers related by its measured gap, and were 0.45 eV off for electrons and 0.53 for holes (root mean square), with the largest misses on wide gaps. Their differences between two substrates under one metal beat predicting none, though for electrons only narrowly without the gaps of over 5 eV, but those between two metals on one substrate didn't: they were 0.44 eV off against 0.38, though 70% of those measured at 0.2 eV or more had the right sign. The works were compared with those of 62 pairs, mostly from liquid drops on ceramics or glass and then raised by 28% (the median by which the solid metals' calculated surface energies exceed their liquids' measured surface tensions), and were 0.76 J/m² too high on average, most of all on nitrides, SiC and diamond, and their differences were worse than predicting none (1.04 against 0.54 J/m²). The dipole is unchecked. Where two metals' barriers were calculated to differ by 0.65 eV or more, the measured difference was typically a third of that, so a ranking of metals is the calculation's, and may not hold in real contacts. The 25 electron barriers that were calculated at 0.6 eV or less, with 1.5 eV or more for holes, were 0.5 eV too low on average. About a fifth of the library was added after this comparison: most of its magnets, ordered alloys and semimetals, every crystal of over 24 atoms, and those with Pr, Nd or a noble gas. Eleven electron barriers with those metals, seven of them Cr's, were then 0.77 eV off, or 0.43 without Cr on BN, which was 2.2 eV too low. Three more were stopped unfinished.", "properties": {"electron barrier": {"bar": "missed, with an error in a change of substrate of 0.63 eV, against a bar of 0.40 and 1.31 for predicting no change", "least_change_taken_as_resolved": "0.65 eV"}, "hole barrier": {"bar": "missed, with an error in a change of substrate of 0.80 eV, against a bar of 0.40 and 1.71 for predicting no change", "least_change_taken_as_resolved": "0.8 eV"}}, "failed": {"a barrier's change between two metals on one substrate": "an error of 0.44 eV, against a bar of 0.40 and 0.38 for predicting no change", "work of separation": "an error in a change of 1.04 J/m², against a bar of 0.45 and 0.54 for predicting no change"}}, "known_limit": "Against measurements of liquid metals on crystals with a gap, this method's works of separation did worse than predicting no change. They are those of ideal, clean faces, and can be many times the measured ones, above all on diamond, SiC and nitrides.", "warnings": ["Under this face, CdZnTe₂'s ordered cell has planes with unlike shares of Cd and Zn, where a random alloy's are alike. So its bare levels and the values belong to this ordering and ending, and needn't be the alloy's.", "CdZnTe₂ is a small ordered cell, which stands for a crystal whose mixed atoms are usually disordered. Its gap and band edges may differ from a random one's by a few tenths of an eV.", "Nothing tests how far the two crystals would react in time, or whether this interface could be grown. Other faces, endings or oxygen contents can give very different values."], "substrate": {"formula": "CdZnTe2", "space_group": "P-4m2", "lattice_lengths_A": [4.431, 4.431, 6.381], "face": "(100)", "cells_in_the_ending": 1, "outer_planes_before_relaxing": "CdTe, ZnTe at 2.2 Å", "on_the_relaxed_bare_face": "each element's outermost atom lies at a depth of 0.0 Å for Te, 0.7 Å for Cd and 2.3 Å for Zn", "hse06_gap_eV": 1.53, "r2scan_rvv10_gap_without_spin_orbit_coupling_eV": 1.36, "spin_orbit_coupling_included": true, "bare_ionisation_energy_eV": 5.3, "bare_electron_affinity_eV": 3.78}, "film": {"formula": "SrSn", "space_group": "Cmcm", "lattice_lengths_A": [5.071, 12.067, 4.5], "face": "(111)", "cells_in_the_ending": 1, "outer_planes_before_relaxing": "SrSn, SrSn at 1.0 Å", "on_the_relaxed_bare_face": "each element's outermost atom lies at a depth of 0.0 Å for Sn and 0.1 Å for Sr", "note": "The lattice lengths are the unstrained crystal's, and the bare levels the strained film's.", "bare_work_function_eV": 3.45}, "fit": "2 cells of SrSn(111) on 3 of CdZnTe₂(100), with [11-2] along [011], in 84.8 Å² and 92 atoms; the film is strained by +2.3% and −2.4% in the plane and +0.1% along its normal", "values": {"electron_barrier_eV": 0.97, "hole_barrier_eV": 0.56, "work_of_separation_J_per_m2": 0.81, "shortest_distance_across_A": 2.79, "interface_dipole_eV": -1.29}, "standard_errors": {}, "definitions": {"electron_barrier_eV": "The substrate's conduction edge less the Fermi level.", "hole_barrier_eV": "The Fermi level less the substrate's valence edge.", "work_of_separation_J_per_m2": "The energy to part the interface into two relaxed slabs, with the film still strained.", "shortest_distance_across_A": "The shortest distance between an atom of the substrate and one of the film.", "interface_dipole_eV": "How far joining raises the film's levels against the substrate's, from where a common vacuum level puts them."}, "search": ["the learned potential PET-MAD, with D3's dispersion, relaxed 32 placings of 2 pairs of endings, and has a work of separation of 0.82 J/m² for this one", "CdZnTe₂ ends, before relaxing and in one cell of its face, in CdTe, ZnTe at 2.2 Å", "SrSn ends, before relaxing and in one cell of its face, in SrSn, SrSn at 1.0 Å", "CdZnTe₂'s indices are on its ordered cell's axes, and its (100) is the (110) face of its parent zincblende"], "other_endings": ["in the same DFT with CdZnTe₂ ending in ZnTe, CdTe at 2.2 Å, which ranks 0.11 J/m² behind: electron barrier 0.59 eV, hole barrier 0.94 eV, dipole −1.02 eV and work of separation 0.69 J/m², with a bare ionisation energy of 5.42 eV for CdZnTe₂ and Sn–Zn nearest across (its joined cell's furthest atom, of Zn, moved 0.93 Å)"], "bonding": "shortest distance across 2.79 Å (Sn–Cd, the film's atom first); contacts within 1.17 times their covalent radii and 0.7 Å of both atoms' shortest: Sn–Cd 3.5 per nm² at 2.79–2.99 Å, Sr–Te 5.9 per nm² at 3.16–3.52 Å, Sr–Cd 2.4 per nm² at 3.52–3.53 Å", "structure": {"cell_A": [[4.431, 6.381, 0.0], [-8.861, 6.381, 0.0], [0.0, 0.0, 48.0]], "symbols": "Zn Te Cd Te Zn Te Cd Te Zn Te Cd Te Zn Te Cd Te Zn Te Cd Te Zn Te Cd Te Zn Te Cd Te Zn Te Cd Te Zn Te Cd Te Zn Te Cd Te Zn Te Cd Te Zn Te Cd Te Zn Te Cd Te Zn Te Cd Te Zn Te Cd Te Sn Sr Sr Sn Sn Sr Sr Sn Sn Sr Sr Sn Sn Sr Sr Sn Sn Sr Sr Sn Sn Sr Sr Sn Sn Sr Sr Sn Sn Sr Sr Sn", "substrate_atoms": 60, "positions_from_the_learned_potential_A": [[-2.22, 9.16, 8.1], [-4.43, 8.03, 7.32], [-4.43, 6.47, 9.66], [-2.22, 11.1, 9.83], [-2.22, 9.57, 11.98], [-4.43, 8.11, 11.98], [-4.43, 6.38, 14.2], [-2.22, 11.03, 14.2], [-2.22, 9.57, 16.41], [-4.43, 8.11, 16.41], [-4.43, 6.38, 18.63], [-2.22, 11.03, 18.63], [-2.22, 9.57, 20.84], [-4.43, 8.11, 20.84], [-4.38, 6.34, 23.03], [-2.22, 11.05, 23.06], [-2.3, 9.71, 25.35], [-4.41, 8.11, 25.2], [-4.47, 6.64, 27.57], [-2.29, 11.11, 27.59], [-6.65, 9.16, 8.1], [-0.0, 1.64, 7.32], [0.0, 0.09, 9.66], [2.21, 4.72, 9.83], [2.22, 3.19, 11.98], [0.0, 1.73, 11.98], [0.0, 0.0, 14.2], [2.22, 4.65, 14.2], [2.22, 3.19, 16.41], [0.0, 1.73, 16.41], [0.0, 0.0, 18.63], [2.22, 4.65, 18.63], [2.22, 3.19, 20.84], [0.0, 1.73, 20.84], [4.39, 6.34, 23.03], [2.14, 4.67, 22.98], [-6.72, 9.34, 24.96], [-0.11, 1.6, 25.3], [4.1, 6.31, 27.59], [2.08, 4.35, 27.1], [-2.22, 2.78, 8.1], [-0.0, 8.03, 7.32], [0.0, 6.47, 9.66], [-2.22, 4.72, 9.83], [-2.22, 3.19, 11.98], [-0.0, 8.11, 11.98], [0.0, 6.38, 14.2], [-2.22, 4.65, 14.2], [-2.22, 3.19, 16.41], [-0.0, 8.11, 16.41], [0.0, 6.38, 18.63], [-2.22, 4.65, 18.63], [-2.22, 3.19, 20.84], [-0.0, 8.11, 20.84], [0.01, 6.53, 23.18], [-2.13, 4.69, 23.05], [-2.09, 3.37, 25.34], [0.04, 8.35, 25.38], [0.48, 6.65, 27.57], [-2.04, 5.0, 27.44], [-5.36, 5.78, 40.68], [-5.84, 9.14, 40.54], [0.09, 0.15, 39.86], [-2.51, 9.95, 39.73], [1.39, 2.55, 37.51], [-5.66, 5.93, 37.29], [-4.21, 9.77, 36.59], [-0.21, 0.38, 36.39], [-7.33, 5.77, 34.27], [1.09, 2.74, 34.04], [-4.1, 6.58, 33.48], [-4.52, 10.0, 33.16], [-0.64, 2.62, 31.05], [-7.66, 5.92, 30.74], [-4.06, 3.49, 29.56], [-4.53, 6.86, 30.34], [1.28, 5.78, 40.68], [-3.62, 2.75, 40.54], [-2.12, 6.53, 39.86], [-0.3, 3.57, 39.73], [-0.83, 8.93, 37.51], [0.98, 5.93, 37.29], [-1.99, 3.39, 36.59], [-2.42, 6.76, 36.39], [-0.68, 5.75, 34.2], [-1.1, 9.14, 34.06], [2.55, 6.6, 33.3], [-2.36, 3.63, 33.13], [-2.77, 8.92, 31.11], [-1.1, 5.92, 30.62], [-6.21, 9.73, 30.04], [2.31, 6.83, 29.88]], "relaxed_positions_A": [[-2.22, 9.16, 8.1], [-4.43, 8.03, 7.32], [-4.43, 6.47, 9.66], [-2.22, 11.1, 9.83], [-2.22, 9.57, 11.98], [-4.43, 8.11, 11.98], [-4.43, 6.38, 14.2], [-2.22, 11.03, 14.2], [-2.22, 9.57, 16.41], [-4.43, 8.11, 16.41], [-4.43, 6.38, 18.63], [-2.22, 11.03, 18.63], [-2.22, 9.57, 20.84], [-4.43, 8.11, 20.84], [-4.39, 6.34, 23.04], [-2.21, 11.05, 23.05], [-2.3, 9.71, 25.33], [-4.41, 8.11, 25.21], [-4.43, 6.63, 27.56], [-2.28, 11.14, 27.56], [-6.65, 9.16, 8.1], [-0.0, 1.64, 7.32], [0.0, 0.09, 9.66], [2.21, 4.72, 9.83], [2.22, 3.19, 11.98], [0.0, 1.73, 11.98], [0.0, 0.0, 14.2], [2.22, 4.65, 14.2], [2.22, 3.19, 16.41], [0.0, 1.73, 16.41], [0.0, 0.0, 18.63], [2.22, 4.65, 18.63], [2.22, 3.19, 20.84], [0.0, 1.73, 20.84], [4.38, 6.33, 23.03], [2.13, 4.67, 22.98], [-6.74, 9.34, 24.96], [-0.11, 1.58, 25.3], [4.07, 6.31, 27.61], [2.08, 4.34, 27.12], [-2.22, 2.78, 8.1], [-0.0, 8.03, 7.32], [0.0, 6.47, 9.66], [-2.22, 4.72, 9.83], [-2.22, 3.19, 11.98], [0.0, 8.11, 11.98], [0.0, 6.38, 14.2], [-2.22, 4.65, 14.2], [-2.22, 3.19, 16.41], [0.0, 8.11, 16.41], [0.0, 6.38, 18.63], [-2.22, 4.65, 18.63], [-2.22, 3.19, 20.84], [0.0, 8.11, 20.84], [0.01, 6.53, 23.18], [-2.14, 4.7, 23.04], [-2.08, 3.35, 25.31], [0.04, 8.34, 25.39], [0.48, 6.61, 27.56], [-2.03, 4.98, 27.43], [-5.37, 5.81, 40.74], [-5.84, 9.16, 40.6], [0.09, 0.18, 39.92], [-2.51, 9.98, 39.78], [1.38, 2.58, 37.56], [-5.66, 5.96, 37.35], [-4.21, 9.8, 36.65], [-0.21, 0.41, 36.45], [-7.35, 5.78, 34.32], [1.07, 2.75, 34.06], [-4.11, 6.58, 33.49], [-4.51, 9.99, 33.21], [-0.62, 2.63, 31.09], [-7.64, 5.94, 30.74], [-4.12, 3.52, 29.51], [-4.51, 6.88, 30.33], [1.28, 5.81, 40.74], [-3.63, 2.78, 40.6], [-2.12, 6.56, 39.92], [-0.3, 3.6, 39.78], [-0.83, 8.96, 37.56], [0.98, 5.96, 37.35], [-1.99, 3.42, 36.65], [-2.42, 6.79, 36.45], [-0.71, 5.77, 34.25], [-1.12, 9.17, 34.09], [2.56, 6.59, 33.33], [-2.34, 3.63, 33.19], [-2.75, 8.95, 31.13], [-1.11, 5.93, 30.63], [-6.2, 9.76, 30.07], [2.32, 6.86, 29.91]], "largest_force_eV_per_A": 0.025}, "run_times": ["structure search with the learned potential PET-MAD and D3 (92 atoms): 163 s on 16 vCPUs (AMD EPYC).", "r²SCAN+rVV10 potentials and edges of a bulk crystal in our DFT code (4 atoms): 5 s on 16 vCPUs (AMD EPYC).", "HSE06 band edges of a bulk crystal in our DFT code (4 atoms): 8 s on 16 vCPUs (AMD EPYC).", "r²SCAN+rVV10 relaxation of a slab in our DFT code, 5 runs (32 to 92 atoms): 40 to 288 s each on 16 vCPUs (Intel Xeon).", "r²SCAN+rVV10 single point of a slab in our DFT code, 5 runs (32 to 92 atoms): 32 to 360 s each on 16 vCPUs (AMD EPYC, Intel Xeon)."]}